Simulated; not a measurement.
{"formula": "SrAu3In4", "space_group": "P4/mmm", "property": "Bader charges", "method": {"name": "r²SCAN, with Bader's analysis of the density", "program": "our DFT code", "known_error": "In our tests on over 100 crystals, our DFT code's and VASP's mean charges of an element differed by 0.01 e in the median, and by about 0.3 e at most, in perchlorates, where our DFT code's match a calculation with all the electrons."}, "notes": ["Sites are numbered by element in the order of the structure's list, and are given only where an element's atoms differ by 0.05 e or more.", "A Bader charge is not an oxidation state: in a salt it's usually smaller, and in an alloy it also counts how the atoms share the space.", "Our own script averages the atoms' charges, and gives any maximum of the density on a bond between two like atoms of a non-metal or metalloid to those atoms.", "Electrons between the atoms, as in an electride, count as an atom's unless the density has a maximum there.", "The values leave out spin–orbit coupling."], "values": {"mean_charges_e": {"Sr": 1.47, "Au": -1.1, "In": 0.46}, "charges_of_unlike_sites_e": {"Au1": -1.14, "Au2": -1.08}, "mean_basin_volumes_Å3": {"Sr": 20.5, "Au": 28.5, "In": 22.3}}, "structure": {"cell": {"a": 4.566, "c": 9.359}, "sites": [["Sr", "1a", 0, 0, 0], ["Au", "1b", 0, 0, 0.5], ["Au", "2h", 0.5, 0.5, 0.145], ["In", "4i", 0, 0.5, 0.3214]], "relaxed_in": "r²SCAN", "starting_structure": "a guess, made by putting other elements into a known structure and scaling its cell"}, "ground_state": {"method": "r²SCAN", "program": "our DFT code", "energy_above_hull_meV_per_atom": 0, "magnetic_order": "none"}, "run_times": {"this_property": ["Our DFT code, r²SCAN single point with Bader charges (8 atoms, 486 k-points): 22 s on 4 vCPUs (AMD EPYC)."]}}